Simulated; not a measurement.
{"series": "Reactions of NH3, by its H–NH2, at models of a dielectric's sites", "what_changes": "the site", "about": "These values are gathered from the members' own records, and the series may have further members that aren't given here. A pair of members is compared in the methods that have both. The methods disagree on it if two put it in opposite orders, each by more than any stated margin, and it's otherwise too close to tell if one is within that margin. Signs are counted likewise. A percentage is null where the mean size is within the margin. Agreement between methods doesn't show that they're right.", "quantities": [{"quantity": "the reaction's enthalpy at 298 K, in kJ/mol", "methods_and_checks": ["Single points in def2-TZVPD in PySCF, on ωB97X-D3(BJ) structures (or in a few cases ωB97X-V's) that the learned potential OrbMol-v2 proposed, with harmonic thermal terms. Each is one reaction of free molecules in the gas, which was listed by rule, and the pair may react faster in another way. Against measurements on small molecules, ωB97M-V missed three of our five marks. Its reaction enthalpies are off by 7 kJ/mol on average (8%) in 27 cases with no transition metal, which passed, and by 20 (24%) in 14 with one, which missed. Its 16 rates of abstraction are off threefold on average, which passed. Its 12 other rates are off twentyfold, and their changes between like cases by 106%, which missed. The worst are its only two of transition metals: Ti(NMe2)4 with NH3 is ten million times too slow, for no known reason, and Fe(CO)4 with H2, which changes spin, 20,000 times too fast. Its 20 activation energies are off by 7 kJ/mol (42%), which missed. In that order CCSD(T), which lacks that Ti case, is off by 6%, 16%, elevenfold, eightfold and 21%. Four more cases have no calculated rate. Nearly all the rates are of silanes and germanes, and none is of Mo, W, Ru, Rh or Ir, nor of an exchange between centres, a silylation, an addition to an oxo or a transfer of O. The second reactant is a small molecule that stands for one site of a surface, and its other groups only cap the bonds that would go on into the solid. It's free in the gas, so it lacks the solid's stiffness, crowding and neighbouring sites, and a cap that bends round and binds can set a value or a trend. Each molecule is taken as a monomer, though some dimerise, as many of Al's do. No site's model was checked against a measurement on a surface. So a small difference between two sites may be chance."], "members": [{"member": "a carbosilane ring of two Si (a low-k SiOCH, as cyclo[CH2SiH2CH2SiH2]), at its Si–C: NH3 + cyclo[CH2SiH2CH2SiH2] → CH3SiH2CH2SiH2NH2", "ωB97M-V": -130.4, "PW6B95-D3(BJ)": -123.5, "PBE0-D3(BJ)": -125.5, "r²SCAN-D4": -130.2}, {"member": "a chloride (silica, as SiCl(OSiH3)3), at its Si–Cl: NH3 + SiCl(OSiH3)3 → HCl + Si(NH2)(OSiH3)3", "ωB97M-V": 28.9, "PW6B95-D3(BJ)": 31.2, "PBE0-D3(BJ)": 31.6, "r²SCAN-D4": 31.8}, {"member": "a fluoride (silica, as SiF(OSiH3)3), at its Si–F: NH3 + SiF(OSiH3)3 → HF + Si(NH2)(OSiH3)3", "ωB97M-V": 81.4, "PW6B95-D3(BJ)": 84.6, "PBE0-D3(BJ)": 78.0, "r²SCAN-D4": 86.1}, {"member": "a hydride (silica, as SiH(OSiH3)3), at its Si–H: NH3 + SiH(OSiH3)3 → H2 + Si(NH2)(OSiH3)3", "ωB97M-V": -64.2, "PW6B95-D3(BJ)": -60.2, "PBE0-D3(BJ)": -59.8, "r²SCAN-D4": -68.4}, {"member": "a hydride on nitride (silicon nitride, as SiH(NH2)3), at its Si–H: NH3 + SiH(NH2)3 → H2 + Si(NH2)4", "ωB97M-V": -64.3, "PW6B95-D3(BJ)": -61.5, "PBE0-D3(BJ)": -59.1, "r²SCAN-D4": -67.4}, {"member": "a lone silanol (silica, as Si(OH)(OSiH3)3), at its Si–OH: NH3 + Si(OH)(OSiH3)3 → H2O + Si(NH2)(OSiH3)3", "ωB97M-V": 42.6, "PW6B95-D3(BJ)": 43.5, "PBE0-D3(BJ)": 39.9, "r²SCAN-D4": 45.5}, {"member": "a methoxy group (silica, as Si(OCH3)(OSiH3)3), at its C–OSi(OSiH3)3: NH3 + Si(OCH3)(OSiH3)3 → Si(OH)(OSiH3)3 + CH3NH2", "ωB97M-V": -8.5, "PW6B95-D3(BJ)": -7.9, "PBE0-D3(BJ)": -10.5, "r²SCAN-D4": -7.8}, {"member": "a methoxy group (silica, as Si(OCH3)(OSiH3)3), at its Si–OCH3: NH3 + Si(OCH3)(OSiH3)3 → CH3OH + Si(NH2)(OSiH3)3", "ωB97M-V": 48.2, "PW6B95-D3(BJ)": 48.1, "PBE0-D3(BJ)": 44.8, "r²SCAN-D4": 50.2}, {"member": "a methyl (a low-k SiOCH, as Si(CH3)(OSiH3)3), at its Si–CH3: NH3 + Si(CH3)(OSiH3)3 → CH4 + Si(NH2)(OSiH3)3", "ωB97M-V": -62.2, "PW6B95-D3(BJ)": -61.5, "PBE0-D3(BJ)": -58.7, "r²SCAN-D4": -64.3}, {"member": "a silanone, which is an Si=O (silica, as Si(O)(OSiH3)2), at its Si–O: NH3 + Si(O)(OSiH3)2 → Si(OH)(NH2)(OSiH3)2", "ωB97M-V": -256.4, "PW6B95-D3(BJ)": -250.8, "PBE0-D3(BJ)": -258.4, "r²SCAN-D4": -252.6}, {"member": "a silazane ring of two Si (silicon nitride, as cyclo[NHSiH2NHSiH2]), at its Si–N: NH3 + cyclo[NHSiH2NHSiH2] → NH2SiH2NHSiH2NH2", "note": "Its own record has doubts.", "ωB97M-V": -88.6, "PW6B95-D3(BJ)": -79.5, "PBE0-D3(BJ)": -87.8, "r²SCAN-D4": -90.6}, {"member": "a siloxane ring of four Si (silica, as cyclo[OSiH2OSiH2OSiH2OSiH2]), at its Si–O: NH3 + cyclo[OSiH2OSiH2OSiH2OSiH2] → NH2SiH2OSiH2OSiH2OSiH2OH", "ωB97M-V": 37.0, "PW6B95-D3(BJ)": 37.9, "PBE0-D3(BJ)": 34.6, "r²SCAN-D4": 38.5}, {"member": "a siloxane ring of three Si (silica, as cyclo[OSiH2OSiH2OSiH2]), at its Si–O: NH3 + cyclo[OSiH2OSiH2OSiH2] → NH2SiH2OSiH2OSiH2OH", "ωB97M-V": 20.7, "PW6B95-D3(BJ)": 25.2, "PBE0-D3(BJ)": 14.1, "r²SCAN-D4": 17.6}, {"member": "a siloxane ring of two Si (silica, as cyclo[OSiH2OSiH2]), at its Si–O: NH3 + cyclo[OSiH2OSiH2] → NH2SiH2OSiH2OH", "ωB97M-V": -83.0, "PW6B95-D3(BJ)": -76.1, "PBE0-D3(BJ)": -85.7, "r²SCAN-D4": -84.3}, {"member": "an oxygen vacancy, which is an Si–Si bond (silica, as Si(OH)3(Si(OH)3)), at its Si–Si(OH)3: NH3 + Si(OH)3(Si(OH)3) → SiH(OH)3 + Si(OH)3(NH2)", "note": "Its own record has doubts.", "ωB97M-V": -95.9, "PW6B95-D3(BJ)": -87.4, "PBE0-D3(BJ)": -79.8, "r²SCAN-D4": -89.1}], "agreement": {"margin": 4.0, "all methods": {"on_each_member's_sign": {"agree": 15, "disagree": 0}, "on_each_pair's_order": {"agree": 98, "disagree": 2, "too_close_to_tell": 5}}, "PW6B95-D3(BJ) against ωB97M-V": {"on_each_member's_sign": {"agree": 15, "disagree": 0}, "on_each_pair's_order": {"agree": 101, "disagree": 0, "too_close_to_tell": 4}, "mean_difference": 3.79, "mean_absolute_difference_as_percent_of_the_mean_size": 5.1, "mean_absolute_difference_in_changes_between_members_as_percent_of_their_mean_size": 3.6}, "PBE0-D3(BJ) against ωB97M-V": {"on_each_member's_sign": {"agree": 15, "disagree": 0}, "on_each_pair's_order": {"agree": 98, "disagree": 2, "too_close_to_tell": 5}, "mean_difference": 0.827, "mean_absolute_difference_as_percent_of_the_mean_size": 5.6, "mean_absolute_difference_in_changes_between_members_as_percent_of_their_mean_size": 6.0}, "r²SCAN-D4 against ωB97M-V": {"on_each_member's_sign": {"agree": 15, "disagree": 0}, "on_each_pair's_order": {"agree": 101, "disagree": 0, "too_close_to_tell": 4}, "mean_difference": 0.647, "mean_absolute_difference_as_percent_of_the_mean_size": 3.7, "mean_absolute_difference_in_changes_between_members_as_percent_of_their_mean_size": 3.9}}}, {"quantity": "the enthalpy of the fastest path's highest saddle over the free reactants at 298 K, in kJ/mol", "methods_and_checks": ["Single points in def2-TZVPD in PySCF, on ωB97X-D3(BJ) structures (or in a few cases ωB97X-V's) that the learned potential OrbMol-v2 proposed, with harmonic thermal terms. Each is one reaction of free molecules in the gas, which was listed by rule, and the pair may react faster in another way. Against measurements on small molecules, ωB97M-V missed three of our five marks. Its reaction enthalpies are off by 7 kJ/mol on average (8%) in 27 cases with no transition metal, which passed, and by 20 (24%) in 14 with one, which missed. Its 16 rates of abstraction are off threefold on average, which passed. Its 12 other rates are off twentyfold, and their changes between like cases by 106%, which missed. The worst are its only two of transition metals: Ti(NMe2)4 with NH3 is ten million times too slow, for no known reason, and Fe(CO)4 with H2, which changes spin, 20,000 times too fast. Its 20 activation energies are off by 7 kJ/mol (42%), which missed. In that order CCSD(T), which lacks that Ti case, is off by 6%, 16%, elevenfold, eightfold and 21%. Four more cases have no calculated rate. Nearly all the rates are of silanes and germanes, and none is of Mo, W, Ru, Rh or Ir, nor of an exchange between centres, a silylation, an addition to an oxo or a transfer of O. The second reactant is a small molecule that stands for one site of a surface, and its other groups only cap the bonds that would go on into the solid. It's free in the gas, so it lacks the solid's stiffness, crowding and neighbouring sites, and a cap that bends round and binds can set a value or a trend. Each molecule is taken as a monomer, though some dimerise, as many of Al's do. No site's model was checked against a measurement on a surface. So a small difference between two sites may be chance."], "members": [{"member": "a carbosilane ring of two Si (a low-k SiOCH, as cyclo[CH2SiH2CH2SiH2]), at its Si–C: NH3 + cyclo[CH2SiH2CH2SiH2] → CH3SiH2CH2SiH2NH2", "ωB97M-V": 129.5, "PW6B95-D3(BJ)": 129.7, "PBE0-D3(BJ)": 121.7, "r²SCAN-D4": 122.7}, {"member": "a chloride (silica, as SiCl(OSiH3)3), at its Si–Cl: NH3 + SiCl(OSiH3)3 → HCl + Si(NH2)(OSiH3)3", "ωB97M-V": 30.4, "PW6B95-D3(BJ)": 29.6, "PBE0-D3(BJ)": 28.5, "r²SCAN-D4": 31.3}, {"member": "a fluoride (silica, as SiF(OSiH3)3), at its Si–F: NH3 + SiF(OSiH3)3 → HF + Si(NH2)(OSiH3)3", "ωB97M-V": 85.9, "PW6B95-D3(BJ)": 88.2, "PBE0-D3(BJ)": 84.6, "r²SCAN-D4": 83.1}, {"member": "a hydride (silica, as SiH(OSiH3)3), at its Si–H: NH3 + SiH(OSiH3)3 → H2 + Si(NH2)(OSiH3)3", "ωB97M-V": 136.9, "PW6B95-D3(BJ)": 136.6, "PBE0-D3(BJ)": 123.3, "r²SCAN-D4": 125.2}, {"member": "a hydride on nitride (silicon nitride, as SiH(NH2)3), at its Si–H: NH3 + SiH(NH2)3 → H2 + Si(NH2)4", "ωB97M-V": 131.4, "PW6B95-D3(BJ)": 132.3, "PBE0-D3(BJ)": 120.4, "r²SCAN-D4": 118.4}, {"member": "a lone silanol (silica, as Si(OH)(OSiH3)3), at its Si–OH: NH3 + Si(OH)(OSiH3)3 → H2O + Si(NH2)(OSiH3)3", "note": "The highest saddle is also held by another of the model's groups (O–Si 2.03 Å, order 0.48). Unless that is a neighbouring group of the site itself, a surface may not offer it, so the saddle may lie too low.", "ωB97M-V": 123.5, "PW6B95-D3(BJ)": 121.9, "PBE0-D3(BJ)": 119.7, "r²SCAN-D4": 121.9}, {"member": "a methoxy group (silica, as Si(OCH3)(OSiH3)3), at its C–OSi(OSiH3)3: NH3 + Si(OCH3)(OSiH3)3 → Si(OH)(OSiH3)3 + CH3NH2", "ωB97M-V": 285.7, "PW6B95-D3(BJ)": 282.7, "PBE0-D3(BJ)": 282.0, "r²SCAN-D4": 261.9}, {"member": "a methoxy group (silica, as Si(OCH3)(OSiH3)3), at its Si–OCH3: NH3 + Si(OCH3)(OSiH3)3 → CH3OH + Si(NH2)(OSiH3)3", "note": "The highest saddle is also held by another of the model's groups (O–Si 1.96 Å, order 0.48). Unless that is a neighbouring group of the site itself, a surface may not offer it, so the saddle may lie too low.", "ωB97M-V": 120.6, "PW6B95-D3(BJ)": 118.0, "PBE0-D3(BJ)": 117.5, "r²SCAN-D4": 119.7}, {"member": "a methyl (a low-k SiOCH, as Si(CH3)(OSiH3)3), at its Si–CH3: NH3 + Si(CH3)(OSiH3)3 → CH4 + Si(NH2)(OSiH3)3", "ωB97M-V": 203.7, "PW6B95-D3(BJ)": 203.6, "PBE0-D3(BJ)": 194.0, "r²SCAN-D4": 190.4}, {"member": "a silanone, which is an Si=O (silica, as Si(O)(OSiH3)2), at its Si–O: NH3 + Si(O)(OSiH3)2 → Si(OH)(NH2)(OSiH3)2", "note": "Its path has no saddle, so no barrier was found beyond the reaction's own enthalpy."}, {"member": "a silazane ring of two Si (silicon nitride, as cyclo[NHSiH2NHSiH2]), at its Si–N: NH3 + cyclo[NHSiH2NHSiH2] → NH2SiH2NHSiH2NH2", "note": "Its own record has doubts.", "ωB97M-V": 61.9, "PW6B95-D3(BJ)": 62.5, "PBE0-D3(BJ)": 48.2, "r²SCAN-D4": 46.7}, {"member": "a siloxane ring of four Si (silica, as cyclo[OSiH2OSiH2OSiH2OSiH2]), at its Si–O: NH3 + cyclo[OSiH2OSiH2OSiH2OSiH2] → NH2SiH2OSiH2OSiH2OSiH2OH", "ωB97M-V": 116.4, "PW6B95-D3(BJ)": 116.4, "PBE0-D3(BJ)": 109.7, "r²SCAN-D4": 110.6}, {"member": "a siloxane ring of three Si (silica, as cyclo[OSiH2OSiH2OSiH2]), at its Si–O: NH3 + cyclo[OSiH2OSiH2OSiH2] → NH2SiH2OSiH2OSiH2OH", "ωB97M-V": 112.0, "PW6B95-D3(BJ)": 113.8, "PBE0-D3(BJ)": 102.8, "r²SCAN-D4": 103.1}, {"member": "a siloxane ring of two Si (silica, as cyclo[OSiH2OSiH2]), at its Si–O: NH3 + cyclo[OSiH2OSiH2] → NH2SiH2OSiH2OH", "ωB97M-V": 38.1, "PW6B95-D3(BJ)": 39.4, "PBE0-D3(BJ)": 30.0, "r²SCAN-D4": 29.5}, {"member": "an oxygen vacancy, which is an Si–Si bond (silica, as Si(OH)3(Si(OH)3)), at its Si–Si(OH)3: NH3 + Si(OH)3(Si(OH)3) → SiH(OH)3 + Si(OH)3(NH2)", "note": "The highest saddle is also held by another of the model's groups (H–O 1.72 Å, order 0.13). Unless that is a neighbouring group of the site itself, a surface may not offer it, so the saddle may lie too low. Its own record has other doubts.", "ωB97M-V": 74.1, "PW6B95-D3(BJ)": 79.6, "PBE0-D3(BJ)": 75.1, "r²SCAN-D4": 78.0}], "agreement": {"margin": 4.0, "all methods": {"on_each_member's_sign": {"agree": 14, "disagree": 0}, "on_each_pair's_order": {"agree": 79, "disagree": 0, "too_close_to_tell": 12}}, "PW6B95-D3(BJ) against ωB97M-V": {"on_each_member's_sign": {"agree": 14, "disagree": 0}, "on_each_pair's_order": {"agree": 87, "disagree": 0, "too_close_to_tell": 4}, "mean_difference": 0.3, "mean_absolute_difference_as_percent_of_the_mean_size": 1.3, "mean_absolute_difference_in_changes_between_members_as_percent_of_their_mean_size": 3.4}, "PBE0-D3(BJ) against ωB97M-V": {"on_each_member's_sign": {"agree": 14, "disagree": 0}, "on_each_pair's_order": {"agree": 82, "disagree": 0, "too_close_to_tell": 9}, "mean_difference": -6.61, "mean_absolute_difference_as_percent_of_the_mean_size": 5.7, "mean_absolute_difference_in_changes_between_members_as_percent_of_their_mean_size": 7.7}, "r²SCAN-D4 against ωB97M-V": {"on_each_member's_sign": {"agree": 14, "disagree": 0}, "on_each_pair's_order": {"agree": 82, "disagree": 0, "too_close_to_tell": 9}, "mean_difference": -7.69, "mean_absolute_difference_as_percent_of_the_mean_size": 7.1, "mean_absolute_difference_in_changes_between_members_as_percent_of_their_mean_size": 12.1}}}]}